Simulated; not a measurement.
{"formula": "Sc2Pd5Zn", "space_group": "Pbam", "property": "Bader charges", "method": {"name": "r²SCAN, with Bader's analysis of the density", "program": "our DFT code", "known_error": "In our tests on over 100 crystals, our DFT code's and VASP's mean charges of an element differed by 0.01 e in the median, and by about 0.3 e at most, in perchlorates, where our DFT code's match a calculation with all the electrons."}, "notes": ["Sites are numbered by element in the order of the structure's list, and are given only where an element's atoms differ by 0.05 e or more.", "A Bader charge is not an oxidation state: in a salt it's usually smaller, and in an alloy it also counts how the atoms share the space.", "Our own script averages the atoms' charges, and gives any maximum of the density on a bond between two like atoms of a non-metal or metalloid to those atoms.", "Electrons between the atoms, as in an electride, count as an atom's unless the density has a maximum there."], "values": {"mean_charges_e": {"Sc": 1.64, "Pd": -0.7, "Zn": 0.21}, "charges_of_unlike_sites_e": {"Pd1": -0.7, "Pd2": -0.72, "Pd3": -0.67}, "mean_basin_volumes_Å3": {"Sc": 9.8, "Pd": 18.3, "Zn": 12.9}}, "structure": {"cell": {"a": 5.576, "b": 11.004, "c": 4.047}, "sites": [["Sc", "4g", 0.2033, 0.1366, 0], ["Pd", "2b", 0, 0, 0.5], ["Pd", "4g", 0.2072, 0.3877, 0], ["Pd", "4h", 0.0467, 0.7457, 0.5], ["Zn", "2d", 0, 0.5, 0.5]], "relaxed_in": "r²SCAN", "starting_structure": "a guess, made by putting other elements into another crystal's structure, and relaxing or resizing it with learned potentials"}, "ground_state": {"method": "r²SCAN", "program": "our DFT code", "energy_above_hull_meV_per_atom": 0, "magnetic_order": "none"}, "run_times": {"this_property": ["Our DFT code, r²SCAN single point with Bader charges (16 atoms, 378 k-points): 21 s on 16 vCPUs (AMD EPYC)."]}}